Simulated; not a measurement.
{"formula": "SrCuGe", "space_group": "P-6m2", "property": "Bader charges", "method": {"name": "r²SCAN, with Bader's analysis of the density", "program": "our DFT code", "known_error": "In our tests on over 100 crystals, our DFT code's and VASP's mean charges of an element differed by 0.01 e in the median, and by about 0.3 e at most, in perchlorates, where our DFT code's match a calculation with all the electrons."}, "notes": ["A Bader charge is not an oxidation state: in a salt it's usually smaller, and in an alloy it also counts how the atoms share the space.", "Our own script averages the atoms' charges, and gives any maximum of the density on a bond between two like atoms of a non-metal or metalloid to those atoms.", "Electrons between the atoms, as in an electride, count as an atom's unless the density has a maximum there."], "caution": "The crystal's structure or ground state is in some doubt; see the notes after the results.", "values": {"mean_charges_e": {"Sr": 1.39, "Cu": -0.45, "Ge": -0.94}, "mean_basin_volumes_Å3": {"Sr": 19.9, "Cu": 21.1, "Ge": 28.9}}, "structure": {"cell": {"a": 4.173, "c": 4.64}, "sites": [["Sr", "1a", 0, 0, 0], ["Cu", "1d", "1/3", "2/3", 0.5], ["Ge", "1f", "2/3", "1/3", 0.5]], "relaxed_in": "r²SCAN", "starting_structure": "a guess, made by putting other elements into a known structure and scaling its cell"}, "ground_state": {"method": "r²SCAN", "program": "our DFT code", "energy_above_hull_meV_per_atom": 21, "magnetic_order": "none"}, "notes_on_the_results": {"notes": ["The remaining notes are on the crystal's structure and ground state.", "The crystal's relaxation moved far from the starting structure."]}, "run_times": {"this_property": ["Our DFT code, r²SCAN single point with Bader charges (3 atoms, 3,840 k-points): 19 s on 4 vCPUs (AMD EPYC)."]}}